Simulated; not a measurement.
{"reaction": "Hf(NH2)Cl3 + NH3 → Hf(NH2)2Cl2 + HCl", "what": "Protolysis in the gas: the NH2 of NH3 takes the place of Cl on Hf, and that leaves with its H.", "about": "One reaction of two uncharged molecules in the gas. The first is a precursor for atomic layer or chemical vapour deposition, a fragment of one or the product of its earlier exchanges, and the other a co-reactant, etchant, by-product or radical that it may meet. Such reactions run where doses overlap, and are only analogues of those on a surface. The reaction was listed by rule, so the same pair may react faster in another way, and its molecules may never have been made. Each is taken as a monomer, though some, such as BH3 and many of Al's, dimerise. Formulas show which atoms are joined, and no multiple bonds.", "method": {"program": "PySCF 2.15.1, in Gaussian basis sets with density fitting. Elements beyond Kr have scalar-relativistic core potentials, and lighter ones no relativity.", "search": "The learned potential OrbMol-v2 searched each molecule's shapes, conformers and spins. It sought the path from random guesses with the bonds half made, and by drawing the free molecules together, and followed each saddle down on both sides. Isomers of one complex are taken to interconvert freely.", "structures": "The lowest few forms of each molecule and the lowest path's saddles were relaxed in ωB97X-D3(BJ), in def2-TZVP with def2-SVP on C and H. So were that path's intermediates, and the reactants' complex and the deepest one where the potential binds them by over 34 kJ/mol, in one whole spin. That functional also gave the harmonic vibrations (by finite differences), the dipoles, the Mayer bond orders and the Hirshfeld charges, whose free atoms are spherical, spin-restricted Hartree–Fock ones.", "energies": "Single points on those structures in def2-TZVPD, with no counterpoise correction. ωB97M-V is the main method, and each molecule has the spin that is lowest in it. Open shells are unrestricted, and so is a singlet saddle, pair's complex or molecule with a partly filled d shell, where ωB97X-D3(BJ) finds that lower. Those states were tested for stability only in that functional, from which the others start. The d⁰ molecules of Cr, Ru and Os were tested too, unless a doubt says otherwise, but are taken as open shells only where all four functionals prefer that by 8 kJ/mol or more, since exact exchange favours it. Other singlet molecules are restricted and untested. r²SCAN has no exact exchange, and usually puts barriers too low. Spin–orbit coupling is left out, but for the levels of free O, OH and halogen atoms, which are from separate first-order PBE0 runs in our DFT code.", "CCSD(T)": "On restricted Hartree–Fock orbitals with a frozen core, in def2-TZVPP, plus MP2's change on going to def2-QZVPP. It isn't extrapolated to a complete basis. Transition metals' outer s and p shells, and the d shells of Ga to Br and In to I, are correlated in these valence bases with no counterpoise correction, which overbinds their saddles and complexes (by up to 26 kJ/mol, or 39%, in a few tests in MP2).", "thermal_terms": "Ideal gases at 1 bar, of rigid rotors with unscaled harmonic vibrations, each in one conformer. The entropy of modes under about 100 cm⁻¹ is damped by Grimme's formula. All the methods share these terms.", "rates": "Transition-state theory from the free reactants over each saddle, with Eckart's tunnelling. That is in series with their meeting, as hard spheres 5 Å across, and with the products' parting, by detailed balance with such a meeting (or for a single product, with its falling apart at kT/h). They're forward rates, in the limit of high pressure, with any complex in a steady state. An error of 10 kJ/mol changes one eightfold at 300 °C. The shared entropies' error can be tenfold too, and isn't in the spread."}, "known_errors": ["Against measurements on small molecules, ωB97M-V missed three of our five marks. Its reaction enthalpies are off by 7 kJ/mol on average (8%) in 27 cases with no transition metal, which passed, and by 20 (24%) in 14 with one, which missed. Its 16 rates of abstraction are off threefold on average, which passed. Its 12 other rates are off twentyfold, and their changes between like cases by 106%, which missed. The worst are its only two of transition metals: Ti(NMe2)4 with NH3 is ten million times too slow, for no known reason, and Fe(CO)4 with H2, which changes spin, 20,000 times too fast. Its 20 activation energies are off by 7 kJ/mol (42%), which missed. In that order CCSD(T), which lacks that Ti case, is off by 6%, 16%, elevenfold, eightfold and 21%. Four more cases have no calculated rate. Nearly all the rates are of silanes and germanes, and none is of Mo, W, Ru, Rh or Ir, nor of an exchange between centres, a silylation, an addition to an oxo or a transfer of O.", "In 47 random cases with a rate, most of them small, a separate search from other random starts gave one over ten times higher in 1 (2%), by 300,000 times, and over ten times lower in 2.", "DFT refines only the potential's lowest saddle for a stage, unless that fails. "], "molecules": {"Hf(NH2)Cl3": {"spin": "singlet", "reacting_bonds": ["Hf–Cl 2.34 Å, order 1.11"], "charges_e": ["Hf +0.70"], "dipole_D": 2.76, "symmetry_number": 1}, "NH3": {"spin": "singlet", "reacting_bonds": ["H–N 1.01 Å, order 1.00"], "dipole_D": 1.7, "symmetry_number": 3}, "Hf(NH2)2Cl2": {"spin": "singlet", "reacting_bonds": ["Hf–N 2.02 Å, order 1.17"], "charges_e": ["Hf +0.73"], "dipole_D": 3.26, "symmetry_number": 1}, "HCl": {"spin": "singlet", "reacting_bonds": ["H–Cl 1.28 Å, order 0.99"], "dipole_D": 1.26, "symmetry_number": 1}}, "reaction_enthalpy_at_298_K_kJ_mol": {"ωB97M-V": 82.0, "PW6B95-D3(BJ)": 86.5, "PBE0-D3(BJ)": 85.5, "r²SCAN-D4": 86.4, "CCSD(T)": 81.7, "range": "4.8 kJ/mol, 6% of their mean size", "signs": "agree"}, "of_which_zero_point_kJ_mol": -10.1, "reaction_entropy_at_298_K_J_mol_K": -14.8, "ωB97M-V_reaction_free_energy_at_1_bar_kJ_mol": {"100 °C": 87.3, "200 °C": 88.1, "300 °C": 88.7, "400 °C": 89.0}, "paths": [{"whole_spin": "singlet", "tries": 240, "path": "The lowest found. A lower one may exist.", "stages": [{"saddle_between": "the reactants' complex and the products' complex, by descents in DFT", "imaginary_mode_cm-1": "132i", "enthalpy_over_the_free_reactants_at_298_K_kJ_mol": {"ωB97M-V": 72.5, "PW6B95-D3(BJ)": 78.5, "PBE0-D3(BJ)": 79.1, "r²SCAN-D4": 78.2, "CCSD(T)": 73.0, "range": "6.6 kJ/mol, 9% of their mean size", "signs": "agree"}, "of_which_zero_point_kJ_mol": -5.1, "entropy_at_298_K_J_mol_K": -151.6, "parting": ["Hf–Cl 3.01 Å, order 0.19", "H–N 2.70 Å, order 0.00"], "forming": ["Hf–N 2.03 Å, order 1.11", "H–Cl 1.29 Å, order 0.95"], "charge_on_the_first_reactants_atoms_e": 0.02, "structure_Å": "Hf 0.00 0.00 0.00; Cl 1.06 -1.21 -1.75; Cl 1.26 -0.54 1.91; Cl -1.77 0.73 -2.31; N -1.86 -0.56 0.57; H -2.00 -1.04 1.45; H -2.75 -0.46 0.11; N 0.26 2.00 -0.26; H -0.76 1.42 -2.69; H -0.45 2.72 -0.31; H 1.16 2.44 -0.07"}], "lowest_complexes_found": [{"what": "the reactants' complex", "enthalpy_over_the_free_reactants_at_298_K_kJ_mol": {"ωB97M-V": -93.3, "PW6B95-D3(BJ)": -86.2, "PBE0-D3(BJ)": -88.4, "r²SCAN-D4": -89.1, "range": "7.1 kJ/mol, 8% of their mean size", "signs": "agree"}, "entropy_at_298_K_J_mol_K": -166.0, "parting": ["Hf–Cl 2.38 Å, order 1.02", "H–N 1.02 Å, order 0.97"], "forming": ["Hf–N 2.40 Å, order 0.36", "H–Cl 3.09 Å, order 0.00"], "charge_on_the_first_reactants_atoms_e": -0.27}]}], "rates": {"°C": [100, 200, 300, 400], "log10_rate_constant_cm3_per_molecule_and_s": {"ωB97M-V": [-24.5, -22.1, -20.5, -19.4], "PW6B95-D3(BJ)": [-25.3, -22.8, -21.1, -19.9], "PBE0-D3(BJ)": [-25.4, -22.9, -21.1, -19.9], "r²SCAN-D4": [-25.3, -22.8, -21.1, -19.8], "CCSD(T)": [-24.6, -22.2, -20.6, -19.4], "range": [0.9, 0.8, 0.6, 0.5]}, "ωB97M-V_log10_chance_per_collision": [-15.2, -12.9, -11.4, -10.3], "ωB97M-V_limited_at_300_°C_by": "a saddle", "ωB97M-V_tunnelling_factor_at_the_highest_saddle": [1.0, 1.0, 1.0, 1.0]}, "run_times": ["search over shapes, conformers and spins, with the learned potential OrbMol-v2, 4 runs (2 to 9 atoms): 10 to 41 s each on 4 vCPUs (AMD EPYC, Intel Xeon).", "ωB97X-D3(BJ) relaxations and vibrations, and single points in four functionals, in PySCF, 2 runs (7 to 9 atoms): 221 to 320 s each on 8 vCPUs (AMD EPYC).", "ωB97X-D3(BJ) relaxations and vibrations, and single points in four functionals, in PySCF, 2 runs (2 to 4 atoms): 8 to 16 s each on 4 vCPUs (AMD EPYC).", "search for a reaction's path, with the learned potential OrbMol-v2, 2 runs (11 atoms): 338 to 498 s each on 16 vCPUs (AMD EPYC).", "ωB97X-D3(BJ) saddle search and vibrations, and single points in four functionals, in PySCF (11 atoms): 3,793 s on 8 vCPUs (AMD EPYC).", "ωB97X-D3(BJ) relaxation of a complex, its vibrations, and single points in four functionals, in PySCF (11 atoms): 443 s on 8 vCPUs (AMD EPYC).", "CCSD(T) in a triple-zeta basis, and MP2 in that and a quadruple-zeta one, in PySCF (11 atoms): 1,221 s on 16 vCPUs (AMD EPYC).", "CCSD(T) in a triple-zeta basis, and MP2 in that and a quadruple-zeta one, in PySCF, 2 runs (7 to 9 atoms): 579 to 698 s each on 8 vCPUs (AMD EPYC).", "CCSD(T) in a triple-zeta basis, and MP2 in that and a quadruple-zeta one, in PySCF, 2 runs (2 to 4 atoms): 4 to 8 s each on 4 vCPUs (AMD EPYC)."]}